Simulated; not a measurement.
{"formula": "Zr2AlSn3", "space_group": "Amm2", "property": "orbital make-up of the electronic states", "method": {"name": "r²SCAN, with Löwdin's projections of the states", "program": "our DFT code", "known_error": "In our tests on 61 crystals, our DFT code and VASP agreed within 0.05 eV on a centre and 1 point on a share nine times in ten, but another choice of orbitals often changes a share by 10 to 60% of itself, and typically moves a centre by 0.1 eV, or by 0.3 for an early metal's d and 0.7 for a metal's p."}, "notes": ["Our DFT code projects the states on free atoms' orbitals, made orthogonal by Löwdin's method, and our own script averages over energy, so counts and shares are approximate.", "A shell's centre is the mean energy of the middle 80% of its filled states, over all its element's atoms, and its marks are the means around their 10% and 90% points. Its count includes its share of the bonds, so a formally empty shell has one too.", "Energies are from the Fermi level, and states are counted down to −17 eV. A shell may have gaps between its marks, so its centre is a mean and needn't be a level. Weight in a distant band can pull a mark far out, and the centre too.", "Densities of states are of both spins, and are converged to about 5%, except beside narrow peaks and in dips. Those at the Fermi level are averaged over about 0.1 eV, so beside a steep edge they take in its tail.", "The rest of the states lies in shells that aren't named, such as most elements' outer s, or in no orbital, as between the atoms. Most metals' empty p shells aren't projected on, so their neighbours' counts and shares take in part of that weight.", "These states are calculated without spin–orbit coupling, which would split Sn 5p."], "structure": {"cell": {"a": 4.124, "b": 4.069, "c": 15.582}, "sites": [["Zr", "2a", 0, 0, 0], ["Zr", "2b", 0.5, 0, 0.2039], ["Al", "2a", 0, 0, 0.3504], ["Sn", "2a", 0, 0, 0.6711], ["Sn", "2b", 0.5, 0, 0.5326], ["Sn", "2b", 0.5, 0, 0.853]], "relaxed_in": "r²SCAN", "starting_structure": "a guess, made by putting other elements into a structure that a learned potential had relaxed, and scaling its cell"}, "values": {"filled_shells": {"Zr 4d": {"electrons_per_atom": 3.3, "centre_eV": -1.97, "lower_mark_eV": -5.8, "upper_mark_eV": -0.4}, "Al 3p": {"electrons_per_atom": 2.1, "centre_eV": -3.35, "lower_mark_eV": -8.7, "upper_mark_eV": -0.7}, "Sn 5s": {"electrons_per_atom": 1.3, "centre_eV": -7.61, "lower_mark_eV": -9.9, "upper_mark_eV": -3.3}, "Sn 5p": {"electrons_per_atom": 2.7, "centre_eV": -3.13, "lower_mark_eV": -7.0, "upper_mark_eV": -1.1}}, "states_at_the_fermi_level_per_eV_per_atom": 0.3, "mean_states_per_eV_per_atom_in_ranges_from_the_fermi_level": {"−1.5 to 0 eV": 0.55, "−0.3 to 0 eV": 0.39, "0 to 0.3 eV": 0.21, "0 to 1.5 eV": 0.38}, "shares_at_the_fermi_level_percent": {"Zr 4d": 67, "Sn 5p": 17, "Al 3p": 9, "Sn 5s": 2, "the rest": 5}, "states_at_the_fermi_level_per_eV_per_atom_of_its_element": {"Zr 4d": 0.59, "Al 3p": 0.15, "Sn 5s": 0.013, "Sn 5p": 0.1}}, "ground_state": {"method": "r²SCAN", "program": "our DFT code", "energy_above_hull_meV_per_atom": 21, "magnetic_order": "none"}, "notes_on_the_results": {"notes": ["Within 1.5 eV of the Fermi level the density of states, per eV and atom and averaged over about 0.1 eV, is highest (0.77) at the lower end of that range. Within 1.5 eV of the Fermi level it is lowest (0.19) at +0.20 eV."]}, "run_times": {"this_property": ["Our DFT code, r²SCAN single point with density of states (6 atoms, 9×9×9 k-mesh, 4,624-point k-mesh for the density of states): 44 s on 16 vCPUs (AMD EPYC)."]}}